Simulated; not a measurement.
{"material": "Pnnm PtO₂(010) on F-43m AlSb(110)", "family": "junctions of semiconductors and insulators", "design": {"substrate": "AlSb", "film": "PtO2", "fit": 1}, "method": "One abrupt interface between two stoichiometric slabs in vacuum, at 0 K, with the film strained to the substrate. Indices are on the axes of each space group's standard setting. Each crystal was relaxed beforehand in r²SCAN+rVV10 in VASP. The learned potential PET-MAD ranked its faces and endings, and with D3 chose the arrangement, and but for magnetic metals and some other magnets set the film's thinning and inner displacements and each slab's far face, which DFT holds as they are. r²SCAN+rVV10 in our DFT code (PAW, 480 eV, dipole correction) relaxed up to 6 Å on each side of the interface, and the same atoms of each slab alone, for up to three pairs of endings. The values are those of the pair with the highest work of separation less the cost of its two cuts, which is the potential's less what the bare slabs gain in DFT. Band edges are those of the unstrained bulk crystals in HSE06, plus any spin–orbit shift from r²SCAN in VASP, lined up by the atoms' potentials in each slab's middle, and followed to the interface along any field there.", "check_against_measurements": {"summary": "The valence offsets were compared with published measurements on 103 pairs, whatever face was measured, and the conduction offsets on 40, many of them derived from measured gaps. They were 0.91 and 0.93 eV off (root mean square). Half of the valence offsets were within 0.38 eV, but 19 missed by over 1 eV, and the worst by 3.9 eV. Sorted afterwards, those with a face that is said to be made neutral by a partly filled plane, or with a warning of a field, did no better than predicting no change, and those with a gap of over 6 eV were about 1.2 eV off. The work and the dipole are unchecked. About a fifth of the library was added after this comparison: most of its magnets, ordered alloys and semimetals, every crystal of over 24 atoms, and those with Pr, Nd or a noble gas.", "properties": {"valence offset": {"bar": "missed, with a mean error in a change of 0.92 eV, against a bar of 0.35 and 1.76 for predicting no change", "least_change_taken_as_resolved": "0.95 eV"}, "conduction offset": {"bar": "missed, with a mean error in a change of 0.70 eV, against a bar of 0.35 and 1.42 for predicting no change", "least_change_taken_as_resolved": "0.95 eV"}}}, "known_limit": "Our DFT code often warns that a k-mesh, which is shifted off Γ, lacks the crystal's symmetry. For 107 bulk crystals with that warning, the HSE06 gaps were within 0.1 eV of VASP's. Its effect on the slabs is untested.", "warnings": ["Nothing tests how far the two crystals would react in time, or whether this interface could be grown. Other faces, endings or oxygen contents can give very different values."], "caution": "Some of these results are doubtful; see the notes after them.", "substrate": {"formula": "AlSb", "space_group": "F-43m", "lattice_lengths_A": [6.165, 6.165, 6.165], "face": "(110)", "cells_in_the_ending": 1, "outer_planes_before_relaxing": "AlSb, AlSb at 2.2 Å", "on_the_relaxed_bare_face": "each element's outermost atom lies at a depth of 0.0 Å for Sb and 0.8 Å for Al", "hse06_gap_eV": 1.55, "r2scan_rvv10_gap_without_spin_orbit_coupling_eV": 1.45, "spin_orbit_coupling_included": true, "bare_ionisation_energy_eV": 5.07, "bare_electron_affinity_eV": 3.52}, "film": {"formula": "PtO2", "space_group": "Pnnm", "lattice_lengths_A": [4.501, 4.525, 3.154], "face": "(010)", "cells_in_the_ending": 1, "outer_planes_before_relaxing": "O, Pt at 1.1 Å, O₂ at 2.2 Å (the cut goes through a plane of O₂, and leaves it partly filled, with O)", "on_the_relaxed_bare_face": "each element's outermost atom lies at a depth of 0.0 Å for O and 1.1 Å for Pt", "note": "The lattice lengths are the unstrained crystal's, and the bare levels the strained film's.", "hse06_gap_eV": 2.11, "r2scan_rvv10_gap_without_spin_orbit_coupling_eV": 0.87, "spin_orbit_coupling_included": true, "bare_ionisation_energy_eV": 8.6, "bare_electron_affinity_eV": 6.48}, "fit": "2 cells of PtO₂(010) on 1 of AlSb(110), with [100] along [1-10], in 26.9 Å² and 82 atoms; the film is strained by −2.3% and −3.1% in the plane and +3.5% along its normal", "values": {"valence_offset_eV": -0.73, "conduction_offset_eV": -0.17, "work_of_separation_J_per_m2": 3.61, "shortest_distance_across_A": 1.76, "interface_dipole_eV": 2.8, "alignment": "staggered (type II), with the lower conduction edge in PtO₂ and the higher valence edge in AlSb"}, "standard_errors": {}, "definitions": {"valence_offset_eV": "The film's valence edge less the substrate's.", "conduction_offset_eV": "The film's conduction edge less the substrate's.", "work_of_separation_J_per_m2": "The energy to part the interface into two relaxed slabs, with the film still strained.", "shortest_distance_across_A": "The shortest distance between an atom of the substrate and one of the film.", "interface_dipole_eV": "How far joining raises the film's levels against the substrate's, from where a common vacuum level puts them."}, "search": ["the learned potential PET-MAD, with D3's dispersion, relaxed 32 placings, and has a work of separation of 3.56 J/m² for this one", "AlSb ends, before relaxing and in one cell of its face, in AlSb, AlSb at 2.2 Å", "PtO₂ ends, before relaxing and in one cell of its face, in O, Pt at 1.1 Å, O₂ at 2.2 Å (the cut goes through a plane of O₂, and leaves it partly filled, with O)"], "other_endings": [], "bonding": "shortest distance across 1.76 Å (O–Al, the film's atom first); contacts within 1.17 times their covalent radii and 0.7 Å of both atoms' shortest: O–Al 7.4 per nm² at 1.76–1.77 Å, O–Sb 3.7 per nm² at 2.09 Å, Pt–Sb 7.4 per nm² at 2.50–2.61 Å", "structure": {"cell_A": [[4.359, 0.0, 0.0], [0.0, 6.165, 0.0], [0.0, 0.0, 60.48]], "symbols": "Al Sb Al Sb Al Sb Al Sb Al Sb Al Sb Al Sb Al Sb Al Sb Al Sb Al Sb O Pt O O Pt O O Pt O O Pt O O Pt O O Pt O O Pt O O Pt O O Pt O O Pt O O Pt O O Pt O O Pt O O Pt O O Pt O O Pt O O Pt O O Pt O O Pt O O Pt O", "substrate_atoms": 22, "positions_from_the_learned_potential_A": [[4.35, 0.49, 7.98], [2.18, 1.73, 7.16], [2.18, 3.06, 9.49], [0.0, 4.61, 9.63], [4.36, 0.02, 11.79], [2.18, 1.57, 11.75], [2.18, 3.08, 13.95], [0.0, 4.62, 13.95], [0.0, 0.0, 16.13], [2.18, 1.54, 16.13], [2.18, 3.08, 18.31], [0.0, 4.62, 18.31], [0.0, 0.0, 20.49], [2.18, 1.54, 20.49], [2.18, 3.08, 22.67], [0.0, 4.62, 22.67], [4.36, 6.12, 24.9], [2.18, 1.48, 24.78], [2.18, 3.25, 26.73], [0.02, 4.67, 27.11], [4.2, 5.91, 29.63], [2.02, 1.99, 29.07], [0.16, 3.51, 53.32], [4.17, 5.06, 52.17], [3.68, 3.51, 51.0], [1.52, 5.05, 51.11], [2.06, 3.51, 49.89], [2.63, 5.05, 48.74], [0.47, 3.51, 48.69], [4.23, 5.05, 47.56], [3.64, 3.51, 46.43], [1.46, 5.05, 46.35], [2.05, 3.51, 45.22], [2.65, 5.04, 44.09], [0.47, 3.5, 44.01], [4.23, 5.05, 42.88], [3.64, 3.51, 41.75], [1.46, 5.05, 41.67], [2.05, 3.51, 40.54], [2.65, 5.04, 39.4], [0.47, 3.5, 39.32], [4.23, 5.05, 38.19], [3.64, 3.51, 37.06], [1.46, 5.05, 36.98], [2.05, 3.51, 35.86], [2.64, 5.05, 34.76], [0.47, 3.5, 34.67], [4.23, 5.05, 33.56], [3.59, 3.52, 32.48], [1.43, 5.04, 32.43], [1.95, 3.46, 31.09], [2.73, 5.03, 30.06], [0.16, 0.43, 53.32], [4.17, 1.97, 52.17], [3.68, 0.43, 51.0], [1.52, 1.97, 51.11], [2.06, 0.43, 49.89], [2.63, 1.97, 48.74], [0.47, 0.43, 48.69], [4.23, 1.97, 47.56], [3.64, 0.43, 46.43], [1.46, 1.97, 46.35], [2.05, 0.42, 45.22], [2.65, 1.96, 44.09], [0.47, 0.42, 44.01], [4.23, 1.97, 42.88], [3.64, 0.43, 41.75], [1.46, 1.97, 41.67], [2.05, 0.42, 40.54], [2.65, 1.96, 39.4], [0.47, 0.42, 39.32], [4.23, 1.97, 38.19], [3.64, 0.43, 37.06], [1.46, 1.97, 36.98], [2.05, 0.43, 35.86], [2.64, 1.97, 34.73], [0.47, 0.44, 34.68], [4.23, 1.96, 33.51], [3.57, 0.41, 32.46], [1.27, 1.92, 32.12], [1.72, 0.32, 31.02], [3.95, 1.32, 28.9]], "relaxed_positions_A": [[4.35, 0.49, 7.98], [2.18, 1.73, 7.16], [2.18, 3.06, 9.49], [0.0, 4.61, 9.63], [4.36, 0.02, 11.79], [2.18, 1.57, 11.75], [2.18, 3.08, 13.95], [0.0, 4.62, 13.95], [0.0, 0.0, 16.13], [2.18, 1.54, 16.13], [2.18, 3.08, 18.31], [0.0, 4.62, 18.31], [0.0, 0.0, 20.49], [2.18, 1.54, 20.49], [2.18, 3.08, 22.67], [0.0, 4.62, 22.67], [4.35, 6.13, 24.89], [2.17, 1.49, 24.78], [2.15, 3.27, 26.69], [0.0, 4.7, 27.14], [4.19, 5.93, 29.71], [1.89, 2.0, 29.04], [0.2, 3.49, 53.38], [4.21, 5.04, 52.23], [3.71, 3.5, 51.06], [1.56, 5.03, 51.17], [2.09, 3.49, 49.95], [2.67, 5.03, 48.8], [0.5, 3.49, 48.75], [4.27, 5.03, 47.62], [3.67, 3.5, 46.49], [1.49, 5.04, 46.41], [2.09, 3.49, 45.28], [2.68, 5.03, 44.15], [0.5, 3.48, 44.07], [4.27, 5.03, 42.94], [3.67, 3.5, 41.81], [1.49, 5.04, 41.73], [2.09, 3.49, 40.6], [2.68, 5.03, 39.46], [0.5, 3.48, 39.39], [4.27, 5.03, 38.25], [3.67, 3.5, 37.12], [1.49, 5.04, 37.05], [2.08, 3.5, 35.92], [2.69, 5.04, 34.81], [0.5, 3.49, 34.72], [4.27, 5.03, 33.59], [3.6, 3.49, 32.56], [1.44, 5.01, 32.37], [1.94, 3.38, 31.12], [2.73, 5.02, 30.12], [0.2, 0.41, 53.38], [4.21, 1.96, 52.23], [3.71, 0.41, 51.06], [1.56, 1.95, 51.17], [2.09, 0.41, 49.95], [2.67, 1.95, 48.8], [0.5, 0.41, 48.75], [4.27, 1.95, 47.62], [3.67, 0.41, 46.49], [1.49, 1.95, 46.41], [2.09, 0.41, 45.28], [2.68, 1.94, 44.15], [0.5, 0.4, 44.07], [4.27, 1.95, 42.94], [3.67, 0.41, 41.81], [1.49, 1.95, 41.73], [2.09, 0.41, 40.6], [2.68, 1.94, 39.46], [0.5, 0.4, 39.39], [4.27, 1.95, 38.25], [3.67, 0.41, 37.12], [1.49, 1.95, 37.05], [2.08, 0.41, 35.92], [2.66, 1.95, 34.8], [0.51, 0.41, 34.7], [4.25, 1.95, 33.6], [3.59, 0.41, 32.52], [1.36, 1.92, 32.29], [1.78, 0.4, 31.11], [3.86, 1.3, 28.89]], "largest_force_eV_per_A": 0.078}, "notes_on_the_results": {"warnings": ["The slab of PtO₂ carries a field, by which its levels are put 0.19 eV higher at the interface than in its middle. The values are less sure for that.", "Alone, the slab of PtO₂ has states deep in its gap, as a face that isn't fully reconstructed does. Its bare levels, the dipole and the work may therefore be far from a real surface's, and so may the line-up where the crystals hardly bond.", "The joined cell has next to no gap in r²SCAN, so the offsets depend on how the states there are filled.", "The joined cell has rearranged, moving an atom of O in PtO₂ by 1.8 Å, and another search could end elsewhere.", "The crystals have begun to react or mix, and the values include that. These atoms have lost at least half of their shortest bonds to their own crystal, and are bonded to the other: 1 O of PtO₂ (from Pt to Al)."]}, "run_times": ["structure search with the learned potential PET-MAD and D3 (82 atoms): 205 s on 16 vCPUs (Intel Xeon).", "r²SCAN+rVV10 potentials and edges of a bulk crystal in our DFT code, 2 runs (2 to 6 atoms): 5 to 8 s each on 16 vCPUs (AMD EPYC).", "HSE06 band edges of a bulk crystal in our DFT code, 2 runs (2 to 6 atoms): 6 to 15 s each on 16 vCPUs (AMD EPYC).", "r²SCAN+rVV10 relaxation of a slab in our DFT code, 3 runs (22 to 82 atoms): 28 to 584 s each on 16 vCPUs (Intel Xeon).", "r²SCAN+rVV10 single point of a slab in our DFT code, 3 runs (22 to 82 atoms): 59 to 178 s each on 16 vCPUs (Intel Xeon)."]}